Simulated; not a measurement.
{"reaction": "WOF4 + SiHCl → WO(SiHClF)F3", "what": "Insertion in the gas: SiHCl inserts into the W–F bond.", "about": "One reaction of two uncharged molecules in the gas. The first is a precursor for atomic layer or chemical vapour deposition, a fragment of one or the product of its earlier exchanges, and the other a co-reactant, etchant, by-product or radical that it may meet. Such reactions run where doses overlap, and are only analogues of those on a surface. The reaction was listed by rule, so the same pair may react faster in another way, and its molecules may never have been made. Each is taken as a monomer, though some, such as BH3 and many of Al's, dimerise. Formulas show which atoms are joined, and no multiple bonds.", "method": {"program": "PySCF 2.15.1, in Gaussian basis sets with density fitting. Elements beyond Kr have scalar-relativistic core potentials, and lighter ones no relativity.", "search": "The learned potential OrbMol-v2 searched each molecule's shapes, conformers and spins. It sought the path from random guesses with the bonds half made, and by drawing the free molecules together, and followed each saddle down on both sides. Isomers of one complex are taken to interconvert freely.", "structures": "The lowest few forms of each molecule and the lowest path's saddles were relaxed in ωB97X-D3(BJ), in def2-TZVP with def2-SVP on C and H. So were that path's intermediates, and the reactants' complex and the deepest one where the potential binds them by over 34 kJ/mol, in one whole spin. That functional also gave the harmonic vibrations (by finite differences), the dipoles, the Mayer bond orders and the Hirshfeld charges, whose free atoms are spherical, spin-restricted Hartree–Fock ones.", "energies": "Single points on those structures in def2-TZVPD, with no counterpoise correction. ωB97M-V is the main method, and each molecule has the spin that is lowest in it. Open shells are unrestricted, and so is a singlet saddle, pair's complex or molecule with a partly filled d shell, where ωB97X-D3(BJ) finds that lower. Those states were tested for stability only in that functional, from which the others start. The d⁰ molecules of Cr, Ru and Os were tested too, unless a doubt says otherwise, but are taken as open shells only where all four functionals prefer that by 8 kJ/mol or more, since exact exchange favours it. Other singlet molecules are restricted and untested. r²SCAN has no exact exchange, and usually puts barriers too low. Spin–orbit coupling is left out, but for the levels of free O, OH and halogen atoms, which are from separate first-order PBE0 runs in our DFT code.", "CCSD(T)": "On restricted Hartree–Fock orbitals with a frozen core, in def2-TZVPP, plus MP2's change on going to def2-QZVPP. It isn't extrapolated to a complete basis. Transition metals' outer s and p shells, and the d shells of Ga to Br and In to I, are correlated in these valence bases with no counterpoise correction, which overbinds their saddles and complexes (by up to 26 kJ/mol, or 39%, in a few tests in MP2).", "thermal_terms": "Ideal gases at 1 bar, of rigid rotors with unscaled harmonic vibrations, each in one conformer. The entropy of modes under about 100 cm⁻¹ is damped by Grimme's formula. All the methods share these terms.", "rates": "Transition-state theory from the free reactants over each saddle, with Eckart's tunnelling. That is in series with their meeting, as hard spheres 5 Å across, and with the products' parting, by detailed balance with such a meeting (or for a single product, with its falling apart at kT/h). They're forward rates, in the limit of high pressure, with any complex in a steady state. An error of 10 kJ/mol changes one eightfold at 300 °C. The shared entropies' error can be tenfold too, and isn't in the spread."}, "known_errors": ["Against measurements on small molecules, ωB97M-V missed three of our five marks. Its reaction enthalpies are off by 7 kJ/mol on average (8%) in 27 cases with no transition metal, which passed, and by 20 (24%) in 14 with one, which missed. Its 16 rates of abstraction are off threefold on average, which passed. Its 12 other rates are off twentyfold, and their changes between like cases by 106%, which missed. The worst are its only two of transition metals: Ti(NMe2)4 with NH3 is ten million times too slow, for no known reason, and Fe(CO)4 with H2, which changes spin, 20,000 times too fast. Its 20 activation energies are off by 7 kJ/mol (42%), which missed. In that order CCSD(T), which lacks that Ti case, is off by 6%, 16%, elevenfold, eightfold and 21%. Four more cases have no calculated rate. Nearly all the rates are of silanes and germanes, and none is of Mo, W, Ru, Rh or Ir, nor of an exchange between centres, a silylation, an addition to an oxo or a transfer of O.", "In 47 random cases with a rate, most of them small, a separate search from other random starts gave one over ten times higher in 1 (2%), by 300,000 times, and over ten times lower in 2.", "DFT refines only the potential's lowest saddle for a stage, unless that fails. "], "molecules": {"WOF4": {"spin": "singlet", "reacting_bonds": ["W–F 1.85 Å, order 1.02"], "charges_e": ["W +1.01"], "dipole_D": 0.39, "symmetry_number": 4}, "SiHCl": {"spin": "singlet", "dipole_D": 1.05, "symmetry_number": 1}, "WO(SiHClF)F3": {"spin": "singlet", "reacting_bonds": ["W–Si 2.55 Å, order 0.88", "Si–F 1.59 Å, order 1.14"], "charges_e": ["W +0.80", "Si +0.33"], "dipole_D": 0.9, "symmetry_number": 1}}, "the_parted_bond_in_the_product": "W–F 3.51 Å, order 0.00", "reaction_enthalpy_at_298_K_kJ_mol": {"ωB97M-V": -187.5, "PW6B95-D3(BJ)": -194.4, "PBE0-D3(BJ)": -202.2, "r²SCAN-D4": -199.5, "CCSD(T)": -192.3, "range": "14.7 kJ/mol, 8% of their mean size", "signs": "agree"}, "of_which_zero_point_kJ_mol": 10.4, "reaction_entropy_at_298_K_J_mol_K": -151.0, "ωB97M-V_reaction_free_energy_at_1_bar_kJ_mol": {"100 °C": -130.4, "200 °C": -114.3, "300 °C": -98.2, "400 °C": -82.2}, "paths": [{"whole_spin": "singlet", "tries": 192, "path": "The lowest that one search found. A lower one may exist.", "another_search": "Those tries were in two searches, and the other's path is 1.8 powers of ten slower at 300 °C in ωB97M-V.", "stages": [{"no_barrier": "On the potential the free reactants can fall together into the product with no barrier. ωB97X-D3(BJ) single points at 23 places on that approach, from +0 to -242 kJ/mol over those molecules in their lowest spins, show none over 4 kJ/mol, though one between two of them wouldn't show, and that functional and basis tend to bind more than ωB97M-V does."}], "lowest_complexes_found": [{"what": "the reactants' complex", "enthalpy_over_the_free_reactants_at_298_K_kJ_mol": {"ωB97M-V": -66.8, "PW6B95-D3(BJ)": -69.1, "PBE0-D3(BJ)": -63.2, "r²SCAN-D4": -66.9, "range": "5.9 kJ/mol, 9% of their mean size", "signs": "agree"}, "entropy_at_298_K_J_mol_K": -159.8, "parting": ["W–F 2.24 Å, order 0.26"], "forming": ["W–Si 3.35 Å, order 0.00", "Si–F 1.75 Å, order 0.71"], "other_bonds_between_the_two": ["W–Cl 2.40 Å, order 0.73"], "charge_on_the_first_reactants_atoms_e": -0.04}]}], "rates": {"caution": "Some of these results are doubtful; see the notes after them.", "no_saddle": "The methods enter only by the reaction's free energy, so their agreement says nothing of the rate's error.", "°C": [100, 200, 300, 400], "log10_rate_constant_cm3_per_molecule_and_s": {"hard spheres": [-9.5, -9.5, -9.4, -9.4]}, "ωB97M-V_log10_chance_per_collision": [0.0, 0.0, 0.0, 0.0], "ωB97M-V_limited_at_300_°C_by": "the reactants' meeting, so this is only a ceiling, and the need to line up can make the real rate far lower", "notes_on_the_results": {"caution": ["The other search's path has a saddle, whose enthalpy in ωB97M-V is -36 kJ/mol over the free reactants, and gives a log10 rate constant of -11.2 at 300 °C. The path here may go through as narrow a pass, whose entropy its ceiling leaves out, so the real rate may be as low as that."]}}, "doubts": ["A single product has to lose its energy in collisions, so at a reactor's low pressure the rate can be far lower, or the product may fall apart in another way.", "Some of these results are doubtful; see the notes after them."], "notes_on_the_results": {"doubts": ["The other search's path has a saddle, whose enthalpy in ωB97M-V is -36 kJ/mol over the free reactants, and gives a log10 rate constant of -11.2 at 300 °C. The path here may go through as narrow a pass, whose entropy its ceiling leaves out, so the real rate may be as low as that."]}, "run_times": ["search over shapes, conformers and spins, with the learned potential OrbMol-v2, 3 runs (3 to 9 atoms): 14 to 24 s each on 4 vCPUs (AMD EPYC).", "ωB97X-D3(BJ) relaxations and vibrations, and single points in four functionals, in PySCF, 2 runs (6 to 9 atoms): 185 to 868 s each on 8 vCPUs (AMD EPYC).", "ωB97X-D3(BJ) relaxations and vibrations, and single points in four functionals, in PySCF (3 atoms): 33 s on 4 vCPUs (AMD EPYC).", "search for a reaction's path, with the learned potential OrbMol-v2, 2 runs (9 atoms): 221 to 380 s each on 16 vCPUs (AMD EPYC).", "ωB97X-D3(BJ) saddle search and vibrations, and single points in four functionals, in PySCF (9 atoms): 2,530 s on 8 vCPUs (AMD EPYC).", "ωB97X-D3(BJ) relaxation of a complex, its vibrations, and single points in four functionals, in PySCF, 2 runs (9 atoms): 964 to 1,009 s each on 8 vCPUs (AMD EPYC).", "CCSD(T) in a triple-zeta basis, and MP2 in that and a quadruple-zeta one, in PySCF, 2 runs (9 atoms): 1,447 to 2,120 s each on 16 vCPUs (Intel Xeon).", "ωB97X-D3(BJ) single points along a path, in PySCF (9 atoms): 250 s on 8 vCPUs (AMD EPYC).", "CCSD(T) in a triple-zeta basis, and MP2 in that and a quadruple-zeta one, in PySCF (6 atoms): 486 s on 8 vCPUs (AMD EPYC).", "CCSD(T) in a triple-zeta basis, and MP2 in that and a quadruple-zeta one, in PySCF (3 atoms): 40 s on 4 vCPUs (AMD EPYC)."]}